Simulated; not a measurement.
{"material": "SiO₂ on Si(111), abrupt model", "what": "A dielectric film's permittivity, and the inverse capacitance of its ideal interface, calculated in r²SCAN+rVV10", "check_against_measurements": "Neither the interface capacitance nor the permittivity was checked against measurements on such a channel. On six capacitors the same method's interface capacitance failed its check, doing worse than guessing. So it is only this model interface's, and shouldn't be taken for a real device's.", "starting_cell": "The slab has 30 Å of Si(111), at r²SCAN's lattice constant (a = 5.444 Å), under 14 Å of SiO₂. The oxide is one small network of SiO₄ tetrahedra, of about 2.4 g/cm³ on average, which stands in for the glass but repeats with the cell. The middle of its widest cage is about 2.8 Å from the nearest atom. No bond dangles, and hydrogen closes both outer faces. The cell has four Si atoms that bond both to O and to the semiconductor. They lie in one plane, and each has one O neighbour. It is from 256 networks that were annealed by switching bonds under a model of springs. Of the denser ones with this bonding, the learned potential PET-MAD picked and annealed four of low energy, and r²SCAN's energies chose among those. A real interface has many local structures, and this is only one. It was relaxed in r²SCAN with its top free. Two dozen coolings of 3 ps with PET-MAD, which began at 700 to 1900 K, reached no lower structure (by more than 0.015 eV, once r²SCAN had relaxed the nearest). Those r²SCAN runs were in the DFT code. The runs that made it aren't among those below.", "relaxation": "r²SCAN+rVV10 in the DFT code relaxed that cell again, to 0.01 eV/Å, on r²SCAN's lattice, at which it leaves the channel in slight tension (about 0.6% in Ge), with no spin and with only its lowest 3 Å held. No atom moved more than 0.20 Å. It wasn't searched for unstable modes.", "warnings": ["The channel is only about 2 to 3 nm thick, so it is a quantum well and not a wafer's inversion layer. The inverse capacitance includes the carriers' depth in it, and so depends on its thickness, on their sign and density, and on whether the interface holds them. In many such cells they spread through the whole well.", "The k-mesh is too coarse to resolve the subbands away from Γ, or any other valleys, and there is no spin–orbit coupling. Neither effect was tested.", "So small a cell of a glass gives only rough values."], "definitions": "The permittivity is along the film's normal. For a film of thickness t, 1/C per area is t/(ε ε₀) plus this one interface's inverse capacitance, and a capacitor's other interface adds its own. t counts from an arbitrary plane between the two sides, at the height 37.80 Å in the structure below, and each Å by which that plane is moved into the film adds 11.29/ε m²/F. A negative value only means that the film acts thinner than t. The added oxide thickness is the same quantity in Å of SiO₂. The channel's quantum capacitance is left out, and is a further term in series, which can be far larger.", "with_relaxed_ions": {"method": "r²SCAN+rVV10, on 4×4 k-points with 0.026 eV of Fermi–Dirac smearing. A charged sheet over the film draws in 3×10¹² holes per cm², and the values come from a straight line through the potential's change in the film. The ions relax in its field, at 0 K, with the film free along its normal and in shear but clamped in its plane. Constant forces cancel those that the first relaxation left.", "program": "The DFT code (PAW, 500 eV)", "known_error": "The inverse capacitance depends on the model by several m²/F. Two of CaF₂ on Si(111), with 20 and 30 Å of Si, differ by 3.2. Four of SiO₂ on Si(001), with different bonding, were nearly 5 apart in a trial, which missed our bar of 2.9. The permittivity's error is unknown here. In thicker, unstrained crystalline films on metals it was a median of 4% from measurements, but four of five above 30 were 18 to 110% too high.", "warnings": ["Some of these results are doubtful; see the notes after them."], "why_null": "The film is too thin or uneven for one permittivity, which varies by 25% in its middle. The inverse capacitance's own estimated error is 5.3 m²/F.", "errors_from_the_lines_bend_and_any_leak_alone": {"permittivity": 1.0, "inverse_capacitance_m2_per_F": 5.0}, "static_permittivity": null, "inverse_interface_capacitance_m2_per_F": null, "added_oxide_thickness_A": null, "notes_on_the_results": {"warnings": ["The gate stack's results may be inaccurate because the permittivity varies by 25.2% near the middle of the film. Use a thicker film of one material."]}}, "with_frozen_ions": {"method": "r²SCAN+rVV10, on 4×4 k-points with 0.026 eV of Fermi–Dirac smearing. A charged sheet over the film draws in 3×10¹² holes per cm², and the values come from a straight line through the potential's change in the film. The ions are frozen.", "program": "The DFT code (PAW, 500 eV)", "known_error": "The inverse capacitance depends on the model by several m²/F. Two of CaF₂ on Si(111), with 20 and 30 Å of Si, differ by 3.2. Four of SiO₂ on Si(001), with different bonding, were nearly 5 apart in a trial, which missed our bar of 2.9. The permittivity's error is unknown here. In thicker, unstrained crystalline films on metals it was 5% too high on average.", "warnings": ["Some of these results are doubtful; see the notes after them."], "why_null": "The film is too thin or uneven for one permittivity, which varies by 14% in its middle. The inverse capacitance's own estimated error is 5.2 m²/F.", "errors_from_the_lines_bend_and_any_leak_alone": {"permittivity": 0.3, "inverse_capacitance_m2_per_F": 5.0}, "electronic_permittivity": null, "inverse_interface_capacitance_m2_per_F": null, "added_oxide_thickness_A": null, "notes_on_the_results": {"warnings": ["The gate stack's results may be inaccurate because the permittivity varies by 13.8% near the middle of the film. Use a thicker film of one material."]}}, "structure": {"about": "As relaxed above.", "cell_in_the_plane_A": [[7.699, 0.0], [-3.85, 6.668]], "symbols": "Si Si Si Si Si Si Si Si Si Si Si Si Si Si Si Si Si Si Si Si Si Si Si Si Si Si Si Si Si Si Si Si Si Si Si Si Si Si Si Si Si Si Si Si Si Si Si Si Si Si Si Si Si Si Si Si Si Si Si Si Si Si Si Si Si Si Si Si Si Si Si Si Si Si Si Si Si Si Si Si H H H H Si Si Si Si Si Si Si Si Si Si Si Si Si Si Si Si Si H H H H O O O O O O O O O O O O O O O O O O O O O O O O O O O O O O O O O O", "positions_A": "0.02 0.00 36.95; 1.92 3.28 36.93; -1.84 3.43 37.03; -0.08 6.55 37.00; 0.05 4.41 36.05; 3.86 4.43 36.24; 5.72 1.13 36.41; 1.93 1.08 36.14; 0.02 4.43 33.74; 3.86 4.43 33.87; 5.75 1.11 33.98; 1.93 1.09 33.80; 3.87 2.21 33.08; 1.95 5.58 33.09; -1.93 5.54 33.04; -0.02 2.18 33.07; 3.86 2.21 30.72; 1.94 5.57 30.73; -1.93 5.54 30.69; -0.01 2.19 30.72; 7.70 -0.01 29.91; 1.92 3.33 29.97; 5.78 3.32 29.92; 3.86 -0.01 29.94; 7.70 -0.01 27.56; 1.93 3.33 27.61; 5.78 3.32 27.57; 3.85 -0.01 27.58; 0.01 4.44 26.80; 3.85 4.43 26.80; 5.78 1.10 26.79; 1.93 1.11 26.80; 0.01 4.44 24.45; 3.85 4.43 24.45; 5.78 1.10 24.44; 1.93 1.11 24.45; 3.85 2.21 23.66; 1.93 5.55 23.66; -1.92 5.55 23.67; 0.00 2.21 23.66; 3.85 2.22 21.31; 1.93 5.55 21.31; -1.92 5.55 21.32; 0.00 2.22 21.31; 0.00 -0.01 20.53; 1.93 3.33 20.53; -1.92 3.33 20.53; 3.85 -0.01 20.53; 0.00 -0.01 18.17; 1.93 3.33 18.17; -1.92 3.33 18.17; 3.85 -0.01 18.17; 0.00 4.44 17.39; 3.85 4.44 17.39; 5.78 1.11 17.39; 1.93 1.11 17.39; 0.00 4.44 15.04; 3.85 4.44 15.04; 5.78 1.11 15.04; 1.93 1.11 15.04; 3.85 2.22 14.26; 1.93 5.55 14.26; -1.92 5.55 14.26; 0.00 2.22 14.26; 3.85 2.22 11.90; 1.93 5.55 11.90; -1.92 5.55 11.90; 0.00 2.22 11.90; 7.70 0.00 11.12; 1.93 3.33 11.12; 5.78 3.33 11.12; 3.85 0.00 11.12; 0.00 0.00 8.77; 1.92 3.33 8.77; -1.92 3.33 8.77; 3.85 0.00 8.77; 0.00 4.45 7.98; 3.85 4.45 7.98; 5.77 1.11 7.98; 1.92 1.11 7.98; 0.00 4.45 6.50; 3.85 4.45 6.50; 5.77 1.11 6.50; 1.92 1.11 6.50; 2.30 1.12 51.52; 2.50 3.39 44.64; 1.61 5.46 50.66; 3.32 1.14 46.39; -0.48 3.42 43.83; 4.01 6.13 40.07; -1.49 6.26 43.85; 6.33 1.79 46.14; -1.41 3.31 48.76; 3.29 2.00 42.14; -0.08 3.08 51.58; 1.79 3.81 40.06; 3.87 3.55 50.29; -0.80 6.34 49.05; 3.24 6.28 44.40; -0.96 5.01 39.54; 6.21 1.28 42.02; -1.15 3.08 52.58; 4.74 4.32 51.18; 2.80 0.38 52.68; 2.35 6.39 51.51; 2.07 0.08 50.28; 0.73 6.31 49.59; -0.34 0.66 45.60; -2.18 5.60 40.45; 1.02 2.96 44.19; 2.23 2.64 41.08; 4.71 1.59 41.45; -0.36 6.21 38.61; 2.88 2.64 46.01; 1.77 3.20 38.57; 2.52 4.96 44.96; -0.87 2.41 47.54; 3.50 3.01 43.40; 0.24 0.03 38.57; 0.31 4.43 40.38; 2.61 4.48 49.84; 2.85 0.76 47.88; -1.16 4.88 48.48; -3.05 5.85 43.75; -1.60 3.80 38.64; -0.90 2.70 42.47; -0.54 5.00 43.58; 2.94 4.93 40.17; 2.67 0.12 45.34; 4.92 1.05 46.31; 6.11 0.28 43.29; -1.47 2.99 45.05; 0.66 4.53 51.60; 2.62 0.67 42.71; 3.38 2.23 51.08; 0.92 1.86 51.93; -0.64 2.82 50.08; 4.69 3.10 48.96; 7.27 0.66 40.97"}, "run_times": ["r²SCAN+rVV10 relaxation of the stack in the DFT code (139 atoms): 285 s on 16 vCPUs (AMD EPYC).", "r²SCAN+rVV10 gating of the stack with frozen ions in the DFT code (139 atoms): 446 s on 16 vCPUs (AMD EPYC).", "r²SCAN+rVV10 gating of the stack with relaxed ions in the DFT code (139 atoms): 1,045 s on 32 vCPUs (AMD EPYC)."]}